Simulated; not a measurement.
{"material": "amorphous Al₅₃Si₃₅Sr₁₂ oxynitride with 15% N", "family": "silicate, aluminate and oxynitride glasses", "design": {"Al": 53, "Mg": 0, "Sr": 12, "La": 0, "Y": 0, "Sc": 0, "Ta": 0, "Ti": 0, "nitrogen": 15}, "nominal_atomic_percent": {"Al": 21.18, "Si": 13.99, "Sr": 4.8, "O": 51.03, "N": 9.01}, "method": "One small cell of this glass, which a learned potential quenched from the melt. r²SCAN in the DFT code relaxed the atoms without spin, in a cell whose volume the potential had set, and HSE06 was run on the result. A gap lies between a cell's highest filled and lowest empty levels at Γ, so tail and defect states count. The formation energy is from the elements' crystals and O₂ and N₂ molecules, with no correction. The quench is many orders of magnitude faster than any real melt's, and the glass has no hydrogen or pores, so a deposited film may be denser or lighter. This composition may crystallise, unmix or lose nitrogen when it is really melted.", "check_against_measurements": "None of these values has been checked against measurements.", "atoms_in_the_cell": {"Al": 17, "N": 7, "O": 41, "Si": 11, "Sr": 4}, "shows_crystalline_order": false, "formation_energy_ev_per_atom": -2.76, "r2scan_gap_ev": 3.732, "hse06_gap_ev": 4.632, "relaxation": {"converged": true, "steps": 7, "energy_change_ev": -0.099, "largest_force_left_ev_per_angstrom": 0.057}, "structure_from_the_learned_potential": {"cubic_cell_side_angstrom": 10.113, "positions_angstrom": {"Al": [[2.661, 2.889, 5.199], [1.236, 9.58, 1.456], [4.488, 0.266, 1.803], [5.16, 9.737, 8.815], [6.682, 4.14, 5.457], [3.197, 5.066, 3.031], [9.386, 2.34, 5.338], [3.865, 7.92, 2.066], [2.247, 8.966, 8.461], [6.591, 1.75, 7.318], [8.038, 7.023, 5.261], [9.096, 9.562, 4.148], [7.078, 8.933, 0.342], [3.472, 6.472, 9.282], [5.05, 3.213, 2.575], [8.672, 5.82, 7.43], [0.984, 7.565, 3.914]], "N": [[9.038, 2.399, 3.257], [5.015, 9.037, 2.937], [2.66, 3.756, 6.9], [6.344, 10.016, 7.359], [0.819, 3.507, 5.022], [5.851, 0.268, 0.381], [8.112, 7.556, 7.009]], "O": [[2.942, 9.446, 1.632], [3.492, 10.07, 8.892], [1.297, 6.016, 4.553], [2.445, 1.173, 5.344], [7.543, 2.576, 5.955], [0.243, 5.311, 7.262], [1.57, 4.48, 2.546], [3.784, 3.719, 4.094], [4.282, 4.964, 8.75], [6.592, 7.317, 4.321], [9.918, 0.54, 5.297], [2.009, 6.041, 0.046], [8.301, 1.183, 0.981], [8.084, 5.101, 8.923], [4.301, 4.598, 1.757], [1.76, 8.835, 4.836], [5.104, 2.679, 7.42], [0.106, 3.628, 9.907], [9.385, 7.848, 4.392], [1.018, 7.714, 2.094], [10.073, 2.655, 7.068], [5.218, 4.886, 6.198], [1.103, 8.583, 9.925], [7.255, 7.998, 1.782], [6.213, 2.867, 1.196], [9.957, 9.959, 2.658], [6.677, 3.905, 3.593], [7.449, 9.765, 3.836], [4.306, 7.214, 0.529], [3.093, 7.52, 7.935], [8.327, 9.239, 9.213], [0.791, 1.232, 1.063], [7.308, 2.074, 8.931], [9.173, 5.019, 3.526], [1.22, 9.788, 7.302], [7.942, 5.307, 5.846], [8.191, 4.397, 1.319], [6.174, 8.103, 9.045], [4.022, 1.85, 2.207], [3.406, 6.771, 3.309], [9.616, 6.331, 0.381]], "Si": [[9.537, 1.349, 2.033], [0.903, 7.07, 0.559], [6.842, 1.682, 0.33], [6.566, 8.548, 3.206], [1.388, 0.039, 5.728], [8.219, 3.848, 2.863], [0.63, 4.716, 3.866], [7.375, 8.731, 7.919], [4.289, 4.082, 7.33], [9.154, 4.775, 0.016], [0.95, 3.954, 6.763]], "Sr": [[9.743, 1.217, 8.888], [2.414, 3.327, 0.475], [4.266, 7.477, 5.497], [6.129, 5.551, 0.399]]}}, "structure_relaxed_by_dft": {"cubic_cell_side_angstrom": 10.113, "positions_angstrom": {"Al": [[2.653, 2.888, 5.173], [1.241, 9.562, 1.441], [4.485, 0.254, 1.834], [5.158, 9.721, 8.849], [6.722, 4.151, 5.46], [3.231, 5.054, 3.024], [9.396, 2.356, 5.353], [3.859, 7.896, 2.067], [2.259, 8.968, 8.446], [6.564, 1.747, 7.338], [8.026, 7.041, 5.27], [9.064, 9.599, 4.142], [7.107, 8.93, 0.356], [3.456, 6.473, 9.261], [5.04, 3.185, 2.573], [8.711, 5.841, 7.436], [0.954, 7.573, 3.916]], "N": [[9.037, 2.4, 3.228], [4.998, 9.011, 2.967], [2.668, 3.781, 6.845], [6.353, 10.02, 7.405], [0.809, 3.508, 5.006], [5.853, 0.243, 0.413], [8.129, 7.571, 7.016]], "O": [[2.945, 9.426, 1.625], [3.489, 10.066, 8.915], [1.219, 6.033, 4.585], [2.452, 1.177, 5.342], [7.54, 2.581, 5.973], [0.274, 5.326, 7.295], [1.588, 4.505, 2.56], [3.803, 3.694, 4.081], [4.282, 4.979, 8.72], [6.584, 7.325, 4.33], [9.914, 0.562, 5.293], [2.003, 6.017, 0.033], [8.32, 1.159, 0.959], [8.098, 5.088, 8.907], [4.315, 4.575, 1.745], [1.75, 8.855, 4.809], [5.072, 2.659, 7.453], [0.106, 3.619, 9.919], [9.358, 7.888, 4.388], [1.008, 7.712, 2.086], [10.073, 2.679, 7.072], [5.256, 4.862, 6.198], [1.118, 8.563, 9.916], [7.288, 8.037, 1.817], [6.24, 2.815, 1.263], [9.952, 9.962, 2.653], [6.697, 3.917, 3.608], [7.412, 9.795, 3.869], [4.291, 7.186, 0.529], [3.104, 7.53, 7.913], [8.347, 9.244, 9.226], [0.803, 1.21, 1.032], [7.289, 2.087, 8.954], [9.169, 5.016, 3.489], [1.236, 9.794, 7.286], [7.995, 5.313, 5.835], [8.166, 4.391, 1.293], [6.199, 8.098, 9.067], [3.984, 1.847, 2.18], [3.377, 6.757, 3.312], [9.614, 6.313, 0.384]], "Si": [[9.545, 1.348, 2.013], [0.905, 7.051, 0.554], [6.838, 1.655, 0.346], [6.566, 8.56, 3.22], [1.39, 0.05, 5.717], [8.209, 3.846, 2.836], [0.621, 4.732, 3.86], [7.379, 8.729, 7.949], [4.291, 4.078, 7.315], [9.153, 4.763, 0.007], [0.956, 3.976, 6.748]], "Sr": [[9.71, 1.233, 8.881], [2.408, 3.285, 0.508], [4.26, 7.581, 5.467], [6.108, 5.528, 0.345]]}}, "run_times": ["a learned potential's quench at 7 K/ps in LAMMPS, 4 melts to a run, 4 runs (398 to 403 atoms): 3,564 to 5,269 s each on 4 vCPUs (AMD EPYC).", "a learned potential's quench of 6 small cells in LAMMPS (80 atoms): 328 s on 4 vCPUs (AMD EPYC).", "r²SCAN relaxation, 6 runs (80 to 83 atoms): 23 to 142 s each on 16 vCPUs (AMD EPYC, Intel Xeon).", "r²SCAN single point, 6 runs (80 to 83 atoms): 6 to 9 s each on 16 vCPUs (AMD EPYC, Intel Xeon).", "HSE06 single point, 6 runs (80 to 83 atoms): 17 to 43 s each on 16 vCPUs (AMD EPYC, Intel Xeon)."]}